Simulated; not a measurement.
{"material": "Fd-3m ZrW₂(111) on C2/c Ta₂O₅(100)", "family": "metals on semiconductors and insulators", "design": {"substrate": "Ta2O5", "film": "ZrW2", "fit": 1}, "method": "One abrupt interface between two stoichiometric slabs in vacuum, at 0 K, with the film strained to the substrate. Indices are on the axes of each space group's standard setting. Each crystal was relaxed beforehand in r²SCAN+rVV10 in VASP. The learned potential PET-MAD ranked its faces and endings, and with D3 chose the arrangement, and but for magnetic metals and some other magnets set the film's thinning and inner displacements and each slab's far face, which DFT holds as they are. r²SCAN+rVV10 in our DFT code (PAW, 480 eV, dipole correction) relaxed up to 6 Å on each side of the interface, and the same atoms of each slab alone, for up to three pairs of endings. The values are those of the pair with the highest work of separation less the cost of its two cuts, which is the potential's less what the bare slabs gain in DFT. Band edges are those of the unstrained bulk crystals in HSE06, plus any spin–orbit shift from r²SCAN in VASP, lined up by the atoms' potentials in each slab's middle, and followed to the interface along any field there.", "check_against_measurements": {"summary": "The barriers were compared with published measurements on 249 pairs, whatever face was measured and with a pair's two barriers related by its measured gap, and were 0.45 eV off for electrons and 0.53 for holes (root mean square), with the largest misses on wide gaps. Their differences between two substrates under one metal beat predicting none, though for electrons only narrowly without the gaps of over 5 eV, but those between two metals on one substrate didn't: they were 0.44 eV off against 0.38, though 70% of those measured at 0.2 eV or more had the right sign. The works were compared with those of 62 pairs, mostly from liquid drops on ceramics or glass and then raised by 28% (the median by which the solid metals' calculated surface energies exceed their liquids' measured surface tensions), and were 0.76 J/m² too high on average, most of all on nitrides, SiC and diamond, and their differences were worse than predicting none (1.04 against 0.54 J/m²). The dipole is unchecked. Where two metals' barriers were calculated to differ by 0.65 eV or more, the measured difference was typically a third of that, so a ranking of metals is the calculation's, and may not hold in real contacts. The 25 electron barriers that were calculated at 0.6 eV or less, with 1.5 eV or more for holes, were 0.5 eV too low on average. About a fifth of the library was added after this comparison: most of its magnets, ordered alloys and semimetals, every crystal of over 24 atoms, and those with Pr, Nd or a noble gas. Eleven electron barriers with those metals, seven of them Cr's, were then 0.77 eV off, or 0.43 without Cr on BN, which was 2.2 eV too low. Three more were stopped unfinished.", "properties": {"electron barrier": {"bar": "missed, with an error in a change of substrate of 0.63 eV, against a bar of 0.40 and 1.31 for predicting no change", "least_change_taken_as_resolved": "0.65 eV"}, "hole barrier": {"bar": "missed, with an error in a change of substrate of 0.80 eV, against a bar of 0.40 and 1.71 for predicting no change", "least_change_taken_as_resolved": "0.8 eV"}}, "failed": {"a barrier's change between two metals on one substrate": "an error of 0.44 eV, against a bar of 0.40 and 0.38 for predicting no change", "work of separation": "an error in a change of 1.04 J/m², against a bar of 0.45 and 0.54 for predicting no change"}}, "known_limit": "Against measurements of liquid metals on crystals with a gap, this method's works of separation did worse than predicting no change. They are those of ideal, clean faces, and can be many times the measured ones, above all on diamond, SiC and nitrides. Our DFT code often warns that a k-mesh, which is shifted off Γ, lacks the crystal's symmetry. For 107 bulk crystals with that warning, the HSE06 gaps were within 0.1 eV of VASP's. Its effect on the slabs is untested.", "warnings": ["This is the B form of Ta₂O₅, which is made under pressure, and not the form of usual films.", "Nothing tests how far the two crystals would react in time, or whether this interface could be grown. Other faces, endings or oxygen contents can give very different values."], "caution": "Some of these results are doubtful; see the notes after them.", "substrate": {"formula": "Ta2O5", "space_group": "C2/c", "lattice_lengths_A": [12.798, 4.838, 5.511], "face": "(100)", "cells_in_the_ending": 1, "outer_planes_before_relaxing": "O₂, Ta₂ at 0.8 Å, O₂ at 1.2 Å, O₂ at 2.5 Å", "on_the_relaxed_bare_face": "each element's outermost atom lies at a depth of 0.0 Å for O and 0.8 Å for Ta", "hse06_gap_eV": 4.69, "r2scan_rvv10_gap_without_spin_orbit_coupling_eV": 3.68, "spin_orbit_coupling_included": true, "bare_ionisation_energy_eV": 8.87, "bare_electron_affinity_eV": 4.18}, "film": {"formula": "ZrW2", "space_group": "Fd-3m", "lattice_lengths_A": [7.607, 7.607, 7.607], "face": "(111)", "cells_in_the_ending": 1, "outer_planes_before_relaxing": "Zr, W at 0.5 Å, Zr at 1.1 Å, W₃ at 2.7 Å", "on_the_relaxed_bare_face": "each element's outermost atom lies at a depth of 0.0 Å for Zr and 0.5 Å for W", "note": "The lattice lengths are the unstrained crystal's, and the bare levels the strained film's.", "bare_work_function_eV": 3.45}, "fit": "2 cells of ZrW₂(111) on 2 of Ta₂O₅(100), with [10-1] along [001], in 53.3 Å² and 120 atoms; the film is strained by +3.9% and +2.5% in the plane and −2.1% along its normal", "values": {"electron_barrier_eV": 0.17, "hole_barrier_eV": 4.51, "work_of_separation_J_per_m2": 2.86, "shortest_distance_across_A": 2.12, "interface_dipole_eV": -0.9}, "standard_errors": {"electron_barrier_eV": 0.2, "hole_barrier_eV": 0.2, "interface_dipole_eV": 0.2}, "definitions": {"electron_barrier_eV": "The substrate's conduction edge less the Fermi level.", "hole_barrier_eV": "The Fermi level less the substrate's valence edge.", "work_of_separation_J_per_m2": "The energy to part the interface into two relaxed slabs, with the film still strained.", "shortest_distance_across_A": "The shortest distance between an atom of the substrate and one of the film.", "interface_dipole_eV": "How far joining raises the film's levels against the substrate's, from where a common vacuum level puts them.", "standard_errors": "Rough allowances for tied endings, a field in a slab, charge in r²SCAN's bands or a semimetal's gap on the k-mesh. They aren't statistical, and leave out the method's own error."}, "search": ["the learned potential PET-MAD, with D3's dispersion, relaxed 30 placings of 3 pairs of endings, and has a work of separation of 2.83 J/m² for this one", "Ta₂O₅ ends, before relaxing and in one cell of its face, in O₂, Ta₂ at 0.8 Å, O₂ at 1.2 Å, O₂ at 2.5 Å", "ZrW₂ ends, before relaxing and in one cell of its face, in Zr, W at 0.5 Å, Zr at 1.1 Å, W₃ at 2.7 Å"], "other_endings": ["in the same DFT with ZrW₂ ending in W₃, Zr at 1.6 Å, W at 2.2 Å, Zr at 2.7 Å, which ranks 0.54 J/m² behind: electron barrier 1.02 eV, hole barrier 3.66 eV, dipole −0.28 eV and work of separation 2.30 J/m², with a bare work function of 4.92 eV for ZrW₂ and W–O nearest across (its joined cell's furthest atom, of O, moved 0.91 Å)", "in the same DFT with ZrW₂ ending in Zr, W₃ at 1.6 Å, which ranks 1.45 J/m² behind: electron barrier 0.31 eV, hole barrier 4.38 eV, dipole −1.48 eV and work of separation 1.60 J/m², with a bare work function of 3.01 eV for ZrW₂ and Zr–O nearest across (its joined cell's furthest atom, of O, moved 0.72 Å; less sure, for charge in r²SCAN's own bands)"], "bonding": "shortest distance across 2.12 Å (W–O, the film's atom first); contacts within 1.17 times their covalent radii and 0.7 Å of both atoms' shortest: W–O 7.5 per nm² at 2.12–2.23 Å, Zr–O 18.8 per nm² at 2.18–2.33 Å, Zr–Ta 1.9 per nm² at 2.84 Å", "structure": {"cell_A": [[0.0, 5.511, 0.0], [-9.676, 0.0, 0.0], [0.0, 0.0, 43.2]], "symbols": "O O Ta Ta O O O O O O Ta Ta O O O O Ta Ta O O O O O O Ta Ta O O O O Ta Ta O O O O O O Ta Ta O O O O Ta Ta O O O O O O Ta Ta O O O O Ta Ta O O O O O O Ta Ta O O O O Ta Ta O O O O O O Ta Ta O O W W W Zr W Zr W W W Zr W Zr W W W Zr W Zr W W W Zr W Zr W W W Zr W Zr W W W Zr W Zr", "substrate_atoms": 84, "positions_from_the_learned_potential_A": [[-4.7, 5.14, 7.01], [-0.15, 2.39, 7.01], [-3.76, 3.65, 7.82], [-1.08, 0.89, 7.82], [-2.57, 2.12, 7.83], [-2.28, 4.88, 7.82], [-0.5, 0.99, 9.61], [-4.35, 3.74, 9.62], [-2.14, 2.86, 10.95], [-2.7, 0.11, 10.95], [-1.19, 1.34, 11.35], [-3.64, 4.09, 11.35], [-0.35, 5.05, 12.16], [-4.49, 2.29, 12.16], [-2.07, 1.22, 13.27], [-2.77, 3.98, 13.27], [-1.23, 4.94, 14.08], [-3.61, 2.19, 14.08], [-0.27, 3.41, 14.47], [-4.56, 0.66, 14.47], [-2.88, 2.55, 15.81], [-1.96, 5.3, 15.81], [-4.56, 4.44, 17.16], [-0.27, 1.68, 17.16], [-3.61, 2.91, 17.54], [-1.23, 0.15, 17.54], [-2.77, 1.12, 18.36], [-2.07, 3.88, 18.36], [-4.6, 2.73, 19.44], [-0.23, 5.47, 19.47], [-3.65, 1.0, 20.2], [-1.2, 3.77, 20.22], [-2.39, 5.28, 20.83], [-2.5, 2.53, 20.93], [-0.13, 3.95, 21.84], [-4.72, 1.27, 21.82], [-2.2, 1.43, 23.35], [-2.41, 4.13, 23.18], [-1.02, 5.44, 23.14], [-3.6, 2.66, 22.87], [-9.08, 4.83, 24.05], [-4.33, 0.28, 24.22], [-9.54, 5.14, 7.01], [-4.99, 2.39, 7.01], [-8.6, 3.65, 7.82], [-5.92, 0.89, 7.82], [-7.41, 2.12, 7.83], [-7.12, 4.88, 7.82], [-5.33, 0.99, 9.61], [-9.18, 3.74, 9.62], [-6.98, 2.86, 10.95], [-7.54, 0.11, 10.95], [-6.03, 1.34, 11.35], [-8.48, 4.09, 11.35], [-5.19, 5.05, 12.16], [-9.33, 2.29, 12.16], [-6.91, 1.22, 13.27], [-7.6, 3.98, 13.27], [-6.07, 4.94, 14.08], [-8.44, 2.19, 14.08], [-5.11, 3.41, 14.47], [-9.4, 0.66, 14.47], [-7.72, 2.55, 15.81], [-6.8, 5.3, 15.81], [-9.4, 4.44, 17.16], [-5.11, 1.68, 17.16], [-8.44, 2.91, 17.54], [-6.07, 0.15, 17.54], [-7.6, 1.12, 18.36], [-6.91, 3.88, 18.36], [-9.44, 2.7, 19.45], [-5.1, 5.47, 19.44], [-8.49, 1.02, 20.28], [-6.01, 3.78, 20.27], [-7.21, 5.28, 20.92], [-7.34, 2.59, 20.95], [-4.88, 4.03, 21.84], [-9.46, 1.25, 21.93], [-7.18, 1.39, 23.22], [-6.9, 3.96, 23.35], [-5.86, 0.03, 23.12], [-8.46, 2.91, 22.99], [-4.79, 2.92, 24.42], [-0.0, 2.33, 24.4], [-0.79, 5.43, 36.19], [-0.79, 2.61, 36.19], [-7.98, 4.02, 36.18], [-8.02, 1.27, 34.78], [-9.63, 4.02, 34.15], [-1.57, 1.27, 33.63], [-8.82, 2.64, 32.01], [-8.82, 5.4, 32.01], [-6.4, 1.27, 32.01], [-1.56, 1.27, 30.38], [-8.01, 1.27, 29.84], [-9.62, 4.01, 29.31], [-7.18, 5.36, 27.71], [-7.22, 2.62, 27.65], [-9.61, 1.22, 27.74], [-9.61, 3.97, 26.03], [-6.37, 3.85, 25.52], [-8.02, 1.03, 25.23], [-5.63, 2.68, 36.19], [-5.63, 5.37, 36.19], [-3.14, 1.27, 36.18], [-3.18, 4.02, 34.78], [-4.79, 1.27, 34.15], [-6.41, 4.02, 33.63], [-3.98, 5.4, 32.01], [-3.98, 2.64, 32.01], [-1.56, 4.02, 32.01], [-6.4, 4.02, 30.38], [-3.17, 4.02, 29.85], [-4.79, 1.28, 29.32], [-2.38, 2.67, 27.68], [-2.35, 5.45, 27.73], [-4.78, 4.07, 27.75], [-4.77, 1.32, 26.09], [-1.52, 1.42, 25.53], [-3.15, 4.26, 25.27]], "relaxed_positions_A": [[-4.7, 5.14, 7.01], [-0.15, 2.39, 7.01], [-3.76, 3.65, 7.82], [-1.08, 0.89, 7.82], [-2.57, 2.12, 7.83], [-2.28, 4.88, 7.82], [-0.5, 0.99, 9.61], [-4.35, 3.74, 9.62], [-2.14, 2.86, 10.95], [-2.7, 0.11, 10.95], [-1.19, 1.34, 11.35], [-3.64, 4.09, 11.35], [-0.35, 5.05, 12.16], [-4.49, 2.29, 12.16], [-2.07, 1.22, 13.27], [-2.77, 3.98, 13.27], [-1.23, 4.94, 14.08], [-3.61, 2.19, 14.08], [-0.27, 3.41, 14.47], [-4.56, 0.66, 14.47], [-2.88, 2.55, 15.81], [-1.96, 5.3, 15.81], [-4.56, 4.44, 17.16], [-0.27, 1.68, 17.16], [-3.61, 2.91, 17.54], [-1.23, 0.15, 17.54], [-2.77, 1.12, 18.36], [-2.07, 3.88, 18.36], [-4.57, 2.76, 19.42], [-0.25, 5.5, 19.46], [-3.62, 1.04, 20.21], [-1.19, 3.79, 20.22], [-2.37, 5.31, 20.9], [-2.48, 2.55, 20.93], [-0.15, 3.94, 21.84], [-4.74, 1.32, 21.77], [-2.08, 1.48, 23.31], [-2.48, 4.1, 23.24], [-1.07, 5.41, 23.09], [-3.65, 2.55, 23.02], [-9.15, 4.9, 24.07], [-4.3, 0.63, 24.08], [-9.54, 5.14, 7.01], [-4.99, 2.39, 7.01], [-8.6, 3.65, 7.82], [-5.92, 0.89, 7.82], [-7.41, 2.12, 7.83], [-7.12, 4.88, 7.82], [-5.33, 0.99, 9.61], [-9.18, 3.74, 9.62], [-6.98, 2.86, 10.95], [-7.54, 0.11, 10.95], [-6.03, 1.34, 11.35], [-8.48, 4.09, 11.35], [-5.19, 5.05, 12.16], [-9.33, 2.29, 12.16], [-6.91, 1.22, 13.27], [-7.6, 3.98, 13.27], [-6.07, 4.94, 14.08], [-8.44, 2.19, 14.08], [-5.11, 3.41, 14.47], [-9.4, 0.66, 14.47], [-7.72, 2.55, 15.81], [-6.8, 5.3, 15.81], [-9.4, 4.44, 17.16], [-5.11, 1.68, 17.16], [-8.44, 2.91, 17.54], [-6.07, 0.15, 17.54], [-7.6, 1.12, 18.36], [-6.91, 3.88, 18.36], [-9.43, 2.72, 19.44], [-5.1, 5.5, 19.43], [-8.48, 1.05, 20.29], [-5.98, 3.82, 20.28], [-7.19, 5.31, 20.94], [-7.31, 2.6, 20.92], [-4.9, 4.04, 21.88], [-9.44, 1.24, 21.95], [-7.15, 1.43, 23.26], [-6.98, 4.06, 23.38], [-5.87, 0.06, 23.06], [-8.47, 2.92, 23.02], [-4.92, 3.02, 24.46], [-0.1, 2.5, 24.47], [-0.9, 5.54, 36.16], [-0.89, 2.72, 36.16], [-8.09, 4.13, 36.15], [-8.13, 1.37, 34.75], [-9.74, 4.13, 34.12], [-1.67, 1.37, 33.61], [-8.93, 2.75, 31.98], [-8.93, 5.5, 31.98], [-6.5, 1.37, 31.98], [-1.67, 1.37, 30.35], [-8.11, 1.36, 29.84], [-9.72, 4.11, 29.29], [-7.28, 5.46, 27.68], [-7.31, 2.72, 27.66], [-9.73, 1.35, 27.72], [-9.69, 4.07, 26.06], [-6.47, 4.05, 25.5], [-8.16, 1.15, 25.22], [-5.74, 2.78, 36.16], [-5.73, 5.47, 36.16], [-3.25, 1.37, 36.15], [-3.29, 4.13, 34.75], [-4.9, 1.37, 34.12], [-6.51, 4.13, 33.61], [-4.09, 5.5, 31.98], [-4.09, 2.75, 31.98], [-1.67, 4.13, 31.98], [-6.5, 4.13, 30.35], [-3.27, 4.14, 29.84], [-4.88, 1.38, 29.29], [-2.47, 2.79, 27.66], [-2.44, 5.56, 27.69], [-4.89, 4.15, 27.73], [-4.85, 1.45, 26.07], [-1.63, 1.46, 25.49], [-3.31, 4.37, 25.24]], "largest_force_eV_per_A": 0.075}, "notes_on_the_results": {"warnings": ["The Fermi level has reached r²SCAN's own conduction band, whose carriers hold it back, so the barriers are less sure. The edges are read just behind the relaxed atoms.", "The joined cell has rearranged, moving an atom of O in Ta₂O₅ by 2.6 Å, and another search could end elsewhere.", "The crystals have begun to react or mix, and the values include that. These atoms have lost at least half of their shortest bonds to their own crystal, and are bonded to the other: 2 O of Ta₂O₅ (from Ta to W)."]}, "run_times": ["structure search with the learned potential PET-MAD and D3 (120 atoms): 410 s on 16 vCPUs (AMD EPYC).", "r²SCAN+rVV10 potentials and edges of a bulk crystal in our DFT code (14 atoms): 9 s on 16 vCPUs (Intel Xeon).", "HSE06 band edges of a bulk crystal in our DFT code (14 atoms): 10 s on 16 vCPUs (AMD EPYC).", "r²SCAN+rVV10 relaxation of a slab in our DFT code, 7 runs (36 to 120 atoms): 48 to 1,099 s each on 16 vCPUs (AMD EPYC, Intel Xeon).", "r²SCAN+rVV10 single point of a slab in our DFT code, 7 runs (36 to 120 atoms): 24 to 391 s each on 16 vCPUs (AMD EPYC)."]}